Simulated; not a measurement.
{"material": "amorphous Si₅₇Al₄₃ oxynitride with 36% N", "family": "silicate, aluminate and oxynitride glasses", "design": {"Al": 43, "Mg": 0, "Sr": 0, "La": 0, "Y": 0, "Sc": 0, "Ta": 0, "Ti": 0, "nitrogen": 36}, "nominal_atomic_percent": {"Si": 22.68, "Al": 17.11, "O": 38.53, "N": 21.67}, "method": "One small cell of this glass, which a learned potential quenched from the melt. r²SCAN in the DFT code relaxed the atoms without spin, in a cell whose volume the potential had set, and HSE06 was run on the result. A gap lies between a cell's highest filled and lowest empty levels at Γ, so tail and defect states count. The formation energy is from the elements' crystals and O₂ and N₂ molecules, with no correction. The quench is many orders of magnitude faster than any real melt's, and the glass has no hydrogen or pores, so a deposited film may be denser or lighter. This composition may crystallise, unmix or lose nitrogen when it is really melted.", "check_against_measurements": "None of these values has been checked against measurements.", "atoms_in_the_cell": {"Al": 14, "N": 18, "O": 32, "Si": 19}, "shows_crystalline_order": false, "formation_energy_ev_per_atom": -2.244, "r2scan_gap_ev": 3.655, "hse06_gap_ev": 4.584, "relaxation": {"converged": true, "steps": 6, "energy_change_ev": -0.077, "largest_force_left_ev_per_angstrom": 0.052}, "structure_from_the_learned_potential": {"cubic_cell_side_angstrom": 9.987, "positions_angstrom": {"Al": [[9.8, 9.065, 4.362], [1.349, 0.567, 6.619], [3.037, 3.487, 0.196], [5.723, 3.226, 3.804], [2.115, 7.091, 3.967], [3.797, 7.234, 6.517], [4.853, 5.787, 1.394], [6.191, 4.76, 6.177], [6.777, 0.285, 2.559], [2.63, 0.075, 3.797], [6.469, 0.347, 8.059], [4.026, 8.287, 9.533], [4.784, 8.379, 2.559], [8.539, 6.483, 5.36]], "N": [[0.926, 9.051, 7.858], [6.614, 4.702, 4.377], [8.23, 4.428, 9.252], [9.522, 0.934, 6.827], [9.37, 8.135, 6.008], [6.957, 2.032, 3.136], [2.398, 2.048, 6.819], [8.008, 6.967, 3.613], [2.175, 3.475, 4.542], [2.103, 7.145, 5.847], [0.209, 3.822, 6.878], [7.858, 5.537, 6.7], [0.051, 5.494, 4.431], [9.297, 2.745, 4.769], [3.919, 1.004, 4.695], [7.918, 9.241, 8.449], [4.104, 4.943, 9.954], [6.404, 1.821, 9.304]], "O": [[5.02, 9.715, 9.025], [4.733, 7.549, 0.946], [1.569, 3.387, 9.232], [1.304, 9.867, 4.966], [3.182, 8.435, 3.344], [9.379, 5.659, 1.604], [2.011, 3.279, 1.747], [4.361, 3.88, 2.726], [9.587, 2.278, 2.128], [5.17, 0.228, 1.597], [2.982, 4.561, 7.488], [6.744, 5.328, 1.611], [7.634, 2.832, 7.19], [9.854, 8.577, 0.293], [5.84, 9.304, 3.807], [0.887, 1.01, 0.11], [5.725, 4.226, 8.011], [2.529, 8.902, 0.074], [4.84, 3.25, 5.464], [4.872, 5.861, 6.611], [3.837, 7.024, 8.326], [6.231, 0.523, 6.329], [5.255, 6.657, 3.052], [3.774, 1.933, 0.155], [2.517, 5.708, 2.931], [8.719, 0.247, 3.644], [7.809, 7.019, 9.953], [0.514, 7.746, 3.279], [0.218, 6.318, 7.912], [4.523, 8.66, 5.978], [7.544, 9.351, 1.266], [1.79, 0.796, 2.515]], "Si": [[3.391, 2.461, 5.459], [9.515, 6.377, 3.064], [6.706, 5.932, 3.313], [0.845, 7.489, 6.901], [9.027, 2.456, 6.436], [8.082, 5.555, 0.58], [5.176, 9.918, 5.246], [8.235, 8.601, 0.042], [1.095, 9.407, 9.643], [4.288, 5.279, 8.252], [1.812, 3.432, 7.665], [1.045, 1.805, 1.558], [8.619, 1.915, 3.425], [2.761, 4.115, 3.055], [9.066, 5.103, 7.755], [9.147, 9.361, 7.317], [5.086, 1.051, 0.152], [0.517, 3.974, 4.979], [6.95, 3.294, 8.65]]}}, "structure_relaxed_by_dft": {"cubic_cell_side_angstrom": 9.987, "positions_angstrom": {"Al": [[9.798, 9.078, 4.366], [1.352, 0.568, 6.611], [3.047, 3.491, 0.208], [5.708, 3.214, 3.813], [2.121, 7.085, 3.965], [3.807, 7.239, 6.516], [4.895, 5.827, 1.326], [6.187, 4.744, 6.169], [6.782, 0.283, 2.562], [2.636, 0.086, 3.785], [6.479, 0.36, 8.063], [4.027, 8.301, 9.507], [4.798, 8.392, 2.538], [8.536, 6.488, 5.364]], "N": [[0.904, 9.053, 7.869], [6.611, 4.689, 4.368], [8.227, 4.438, 9.239], [9.527, 0.928, 6.808], [9.37, 8.139, 6.007], [6.947, 2.025, 3.134], [2.415, 2.04, 6.848], [7.993, 6.971, 3.614], [2.156, 3.457, 4.543], [2.114, 7.142, 5.844], [0.213, 3.822, 6.884], [7.832, 5.563, 6.705], [0.031, 5.493, 4.453], [9.27, 2.764, 4.782], [3.925, 1.005, 4.688], [7.93, 9.259, 8.471], [4.138, 4.932, 9.935], [6.408, 1.821, 9.319]], "O": [[5.018, 9.731, 9.018], [4.763, 7.581, 0.916], [1.573, 3.4, 9.239], [1.323, 9.857, 4.965], [3.193, 8.438, 3.333], [9.382, 5.659, 1.617], [2.005, 3.274, 1.739], [4.333, 3.819, 2.752], [9.584, 2.281, 2.149], [5.166, 0.244, 1.605], [2.974, 4.56, 7.482], [6.759, 5.331, 1.602], [7.641, 2.818, 7.195], [9.863, 8.573, 0.311], [5.852, 9.289, 3.811], [0.857, 1.006, 0.125], [5.727, 4.206, 7.991], [2.536, 8.928, 0.056], [4.828, 3.253, 5.488], [4.871, 5.855, 6.608], [3.83, 7.031, 8.317], [6.243, 0.522, 6.326], [5.252, 6.645, 3.019], [3.769, 1.932, 0.141], [2.511, 5.689, 2.942], [8.716, 0.255, 3.653], [7.824, 7.018, 9.952], [0.515, 7.74, 3.292], [0.212, 6.319, 7.883], [4.534, 8.663, 5.989], [7.532, 9.314, 1.285], [1.79, 0.793, 2.505]], "Si": [[3.385, 2.453, 5.467], [9.506, 6.376, 3.081], [6.704, 5.92, 3.305], [0.844, 7.492, 6.882], [9.035, 2.455, 6.443], [8.099, 5.556, 0.58], [5.18, 9.922, 5.248], [8.245, 8.6, 0.055], [1.092, 9.418, 9.653], [4.288, 5.27, 8.222], [1.814, 3.434, 7.677], [1.031, 1.803, 1.565], [8.606, 1.921, 3.438], [2.755, 4.093, 3.062], [9.042, 5.124, 7.746], [9.149, 9.364, 7.328], [5.077, 1.052, 0.153], [0.506, 3.975, 4.995], [6.955, 3.283, 8.65]]}}, "run_times": ["a learned potential's quench at 7 K/ps in LAMMPS, 4 melts to a run, 4 runs (397 to 402 atoms): 5,010 to 5,038 s each on 4 vCPUs (AMD EPYC).", "a learned potential's quench of 6 small cells in LAMMPS (78 atoms): 215 s on 4 vCPUs (AMD EPYC).", "r²SCAN relaxation, 6 runs (78 to 83 atoms): 15 to 22 s each on 16 vCPUs (AMD EPYC, Intel Xeon).", "r²SCAN single point, 6 runs (78 to 83 atoms): 5 to 7 s each on 16 vCPUs (AMD EPYC, Intel Xeon).", "HSE06 single point, 6 runs (78 to 83 atoms): 11 to 36 s each on 16 vCPUs (AMD EPYC, Intel Xeon)."]}